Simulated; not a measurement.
{"series": "Paramagnetic Sb on a site of N, at the charge -1, with S = 1/2", "what_changes": "the host or the site, and with them perhaps the atom that holds the spin", "about": "These values are gathered from the members' own records, and the series may have further members that aren't given here. A pair of members is compared in the methods that have both. The methods disagree on it if two put it in opposite orders, each by more than any stated margin, and it's otherwise too close to tell if one is within that margin. Signs are counted likewise. A percentage is null where the mean size is within the margin. Agreement between methods doesn't show that they're right.", "quantities": [{"quantity": "the isotropic hyperfine coupling of ¹²¹Sb, in MHz", "methods_and_checks": ["These are calculated by DFT in VASP, in HSE06, a dielectric-dependent PBE0, r²SCAN and PBEsol, all at HSE06's static structure, with no spin–orbit coupling. Even in the hybrids, a small isotropic part can be off by tens of per cent or more for that reason, as each record's tests on radicals show. Each cell has one k-point. For the same spin density a coupling goes as 1/S. Against measured couplings, HSE06's median error in size was 7% for nuclei other than transition-metal guests' own, which passed our check, and 39% for those, which missed it: d³ and d⁵ ions were too small, and the d⁷ and d⁸ ions of Co, Ni and Cu too large."], "members": [{"member": "Sb_N(-1) in wurtzite AlN", "note": "In PBEsol this coupling differs between the one k-point and a mesh by 23% of the larger.", "HSE06": -15.0, "DD-PBE0": -14.8, "r²SCAN": -17.2, "PBEsol": -11.4}, {"member": "Sb_N(-1) in β-Si₃N₄", "note": "on site 2 of N's 2 kinds (3 Si at a mean 1.74 Å in the crystal); never the lowest charge", "HSE06": -30.6, "DD-PBE0": -31.0, "r²SCAN": -32.7, "PBEsol": -29.1}], "agreement": {"margin": 1.0, "all methods": {"on_each_member's_sign": {"agree": 2, "disagree": 0}, "on_each_pair's_order": {"agree": 1, "disagree": 0}}, "DD-PBE0 against HSE06": {"on_each_member's_sign": {"agree": 2, "disagree": 0}, "on_each_pair's_order": {"agree": 1, "disagree": 0}, "mean_difference": -0.1, "mean_absolute_difference_as_percent_of_the_mean_size": 1.3, "mean_absolute_difference_in_changes_between_members_as_percent_of_their_mean_size": 3.8}, "r²SCAN against HSE06": {"on_each_member's_sign": {"agree": 2, "disagree": 0}, "on_each_pair's_order": {"agree": 1, "disagree": 0}, "mean_difference": -2.15, "mean_absolute_difference_as_percent_of_the_mean_size": 9.4, "mean_absolute_difference_in_changes_between_members_as_percent_of_their_mean_size": 0.6}, "PBEsol against HSE06": {"on_each_member's_sign": {"agree": 2, "disagree": 0}, "on_each_pair's_order": {"agree": 1, "disagree": 0}, "mean_difference": 2.55, "mean_absolute_difference_as_percent_of_the_mean_size": 11.2, "mean_absolute_difference_in_changes_between_members_as_percent_of_their_mean_size": 13.5}}}, {"quantity": "the net spin in the space that is nearer to the guest than to any other atom, in electrons", "methods_and_checks": ["These are calculated by DFT in VASP, in HSE06, a dielectric-dependent PBE0, r²SCAN and PBEsol, all at HSE06's static structure, with no spin–orbit coupling. Even in the hybrids, a small isotropic part can be off by tens of per cent or more for that reason, as each record's tests on radicals show. Each cell has one k-point. For the same spin density a coupling goes as 1/S. Against measured couplings, HSE06's median error in size was 7% for nuclei other than transition-metal guests' own, which passed our check, and 39% for those, which missed it: d³ and d⁵ ions were too small, and the d⁷ and d⁸ ions of Co, Ni and Cu too large."], "members": [{"member": "Sb_N(-1) in wurtzite AlN", "HSE06": 0.0, "DD-PBE0": 0.0, "r²SCAN": -0.001, "PBEsol": 0.0}, {"member": "Sb_N(-1) in β-Si₃N₄", "note": "on site 2 of N's 2 kinds (3 Si at a mean 1.74 Å in the crystal); never the lowest charge", "HSE06": 0.006, "DD-PBE0": 0.006, "r²SCAN": 0.004, "PBEsol": 0.007}], "agreement": {"margin": 0.02, "all methods": {"on_each_member's_sign": {"agree": 0, "disagree": 0, "too_close_to_tell": 2}, "on_each_pair's_order": {"agree": 0, "disagree": 0, "too_close_to_tell": 1}}, "DD-PBE0 against HSE06": {"on_each_member's_sign": {"agree": 0, "disagree": 0, "too_close_to_tell": 2}, "on_each_pair's_order": {"agree": 0, "disagree": 0, "too_close_to_tell": 1}, "mean_difference": 0.0, "mean_absolute_difference_as_percent_of_the_mean_size": null, "mean_absolute_difference_in_changes_between_members_as_percent_of_their_mean_size": null}, "r²SCAN against HSE06": {"on_each_member's_sign": {"agree": 0, "disagree": 0, "too_close_to_tell": 2}, "on_each_pair's_order": {"agree": 0, "disagree": 0, "too_close_to_tell": 1}, "mean_difference": -0.0015, "mean_absolute_difference_as_percent_of_the_mean_size": null, "mean_absolute_difference_in_changes_between_members_as_percent_of_their_mean_size": null}, "PBEsol against HSE06": {"on_each_member's_sign": {"agree": 0, "disagree": 0, "too_close_to_tell": 2}, "on_each_pair's_order": {"agree": 0, "disagree": 0, "too_close_to_tell": 1}, "mean_difference": 0.0005, "mean_absolute_difference_as_percent_of_the_mean_size": null, "mean_absolute_difference_in_changes_between_members_as_percent_of_their_mean_size": null}}}]}